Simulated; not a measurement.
{"property": "how strain changes a point defect's energies", "host": "β-Si3N4", "formula": "Si3N4", "defect": "O on a site of N paired with a vacancy of Si", "symbol": "O_N–v_Si", "method": "Plane-wave PAW DFT, in a supercell of 168 sites with one k-point away from Γ, Gaussian smearing of 0.01 eV and no symmetry, at 0 K and without vibrations, dispersion or spin–orbit coupling. Each charge starts from its own lowest site, structure and spin, which a search of many sites, rebonded shapes and random moves had found in r²SCAN and HSE06, without strain and with an older build. HSE06 relaxed the atoms to 0.005 eV/Å without strain, and to 0.01 at each strain of the series. DD-r²SCAN and r²SCAN each moved the atoms again, without strain. Each method has its own lattice and elastic constants, and its cutoff's middle is 510 eV in HSE06, 570 eV in DD-r²SCAN and 570 eV in r²SCAN. DD-r²SCAN is a dielectric-dependent global hybrid on r²SCAN, whose 24.8% of exact exchange is the inverse of r²SCAN's optical permittivity. Each relaxed cell was searched for lower electronic states. A strained one starts from the unstrained structure and magnetic order, so another form may come lower under strain. Dipoles come from the stress less the perfect supercell's, averaged over the defect's own symmetry. Charged formation energies have Kumagai and Oba's correction, with r²SCAN's static permittivity and its slope in the strain. Their dipoles take the band edge's own slope, in place of the program's estimated offset.", "known_error": "Against measurements, and as a share of their mean size, HSE06 missed the volumes of 12 dopants in Si, Ge, GaAs and diamond by 20% on average, the pressure shifts of 16 levels in Si, Ge, GaAs and InP by 19%, and the traceless dipoles of 6 defects in Si and diamond by 26%, with every clear sign right. Most of those levels' shifts are largely the band's own. No other host was checked, and so no oxide or nitride.", "definitions": "Strain and stress are positive in tension. The conventional cell's a lies along x and its b in the plane of x and y, and tensors are listed as xx, yy, zz, yz, xz and xy. The elastic dipole is minus the formation energy's slope in the strain, with the atoms' chemical potentials fixed. The relaxation volume is that energy's slope in the pressure, where 1 Å³ is 6.24 meV/GPa. It's the crystal's change of volume at a fixed number of sites. An atom's listed neighbours are only its nearest, and may leave out bonds that are over about a tenth longer. So these volumes and the series leave out the new site that a vacancy's atom may take elsewhere, which its formation volume and enthalpy would include. A charged defect's values depend on where its electrons go, and have the Fermi level tied to the valence band's top unless they name the conduction band. Where a strain splits either edge, dipoles and slopes take its mean, while the series takes the highest valence state and the lowest conduction one. Under biaxial strain the crystal is a film on the named plane with a free face, and under uniaxial stress a bar along the named direction with free sides, both by linear elasticity. Slopes are for the printed orientation under each equivalent plane or direction. The series takes at each sign the one that lowers the energy most, as if the defect could turn. The values hold only for the printed form and its copies under the host's symmetry. Any form on an unlike site or along an unlike bond wasn't strained, though it can lie close in energy and have slopes of the other sign.", "notes": ["By the search it can also take the charge -1, 0 and +1, at which it wasn't strained."], "host_crystal": {"space_group": "P6_3/m", "a_b_c_Å": {"HSE06": [7.598, 7.598, 2.903], "DD-r²SCAN": [7.566, 7.566, 2.892], "r²SCAN": [7.605, 7.605, 2.906]}, "volume_per_atom_Å3": {"HSE06": 10.36, "DD-r²SCAN": 10.24, "r²SCAN": 10.4}, "bulk_modulus_GPa": {"HSE06": 257, "DD-r²SCAN": 269, "r²SCAN": 254}, "elastic_constants_in_HSE06_GPa": {"C11": 439, "C12": 199, "C13": 116, "C33": 571, "C44": 109, "C66": 120}, "band_gap_eV": {"HSE06": 5.78, "DD-r²SCAN": 7.01, "r²SCAN": 4.99}, "gap_under_pressure_meV_per_GPa": {"HSE06": 13.8, "DD-r²SCAN": 14.1, "r²SCAN": 14.4}, "dipole_to_add_per_unit_charge_for_the_conduction_band_in_HSE06_eV": [-4.3, -4.3, 21.1, 0.0, 0.0, 0.0]}, "states": [{"charge": -3, "net_spin_μB": 0, "structure_in_HSE06": {"point_group_within_0.1_Å": "m", "in_words": "One O has 2 Si at 1.62 Å, and lies 0.23 Å from a site of N, which in the perfect crystal has 3 neighbours at a mean 1.73 Å. A site of Si, which in the perfect crystal has 4 neighbours at a mean 1.73 Å, is empty, with 3 N at 1.80 to 1.92 Å and 1 O at 1.96 Å from its middle.", "nearest_atoms_Å": ["O -0.90 -0.38 0.00", "Si -0.90 -2.00 0.00", "Si -2.06 0.74 0.00", "N 0.65 2.16 0.00", "N 1.74 -0.28 1.60", "N 1.74 -0.28 -1.60"]}, "Bader_charges_and_volumes_in_HSE06": "O -1.68 e and 13.7 Å³; the perfect host's N -2.39 e and 15.7 Å³; the perfect host's Si +3.19 e and 3.2 Å³", "elastic_dipole_eV": {"HSE06": [9.0, 0.2, 11.7, 0.0, 0.0, -2.4], "DD-r²SCAN": [9.0, 0.2, 11.8, 0.0, 0.0, -2.6], "r²SCAN": [8.9, 0.4, 11.1, 0.0, 0.0, -2.4]}, "relaxation_volume_Å3": {"HSE06": 4.2, "DD-r²SCAN": 4.1, "r²SCAN": 4.2}, "relaxation_volume_with_the_Fermi_level_at_the_conduction_band_Å3": {"HSE06": -2.4, "DD-r²SCAN": -2.7, "r²SCAN": -2.7}, "slopes_of_the_formation_energy": {"meV_per_%_of_biaxial_strain": {"(0 0 1)": {"HSE06": -44, "DD-r²SCAN": -45, "r²SCAN": -49}}, "meV_per_%_of_strain_under_uniaxial_stress": {"[1 0 0]": {"HSE06": -75, "DD-r²SCAN": -75, "r²SCAN": -74}, "[1 1 0]": {"HSE06": 48, "DD-r²SCAN": 51, "r²SCAN": 45}, "[0 1 0]": {"HSE06": -11, "DD-r²SCAN": -14, "r²SCAN": -13}}}}], "agreement_of_the_methods": "Each of the defect's volumes and slopes has 3 methods. Of the 6 that aren't close to zero, they agree on every sign, and their range is a median 11% of the largest size.", "series_in_HSE06": {"hydrostatic_pressure": {"volume_change_%": [-1.5, 0.0, 1.5], "pressure_GPa": [3.96, 0.0, -3.74], "band_gap_eV": [5.837, 5.784, 5.731], "charge_-3": {"change_in_formation_energy_meV": [86, 0, -115], "mean_distance_from_O_to_its_2_nearest_Si_Å": [1.614, 1.619, 1.624], "mean_distance_from_an_empty_site_of_Si_to_its_neighbours_Å": [1.872, 1.902, 1.933]}}, "biaxial_strain_on_(0 0 1)": {"strain_%": [-2.0, -1.0, 0.0, 1.0, 2.0], "stress_GPa": [-12.24, -6.02, 0.0, 5.8, 11.34], "volume_change_per_unit_strain": 1.59, "band_gap_eV": [5.433, 5.61, 5.784, 5.918, 5.763], "rise_of_the_valence_top_beyond_its_mean_slope_meV": [2, 1, 0, 1, 4], "charge_-3": {"change_in_formation_energy_meV": [-43, 12, 0, -76, -218], "mean_distance_from_O_to_its_2_nearest_Si_Å": [1.603, 1.611, 1.619, 1.627, 1.635], "mean_distance_from_an_empty_site_of_Si_to_its_neighbours_Å": [1.84, 1.87, 1.902, 1.934, 1.968]}}, "uniaxial_stress_along_[1 0 0]_unless_another_is_named": {"strain_%": [-1.0, 0.0, 1.0], "stress_GPa": [-3.38, 0.0, 3.43], "volume_change_per_unit_strain": 0.46, "band_gap_eV": [5.732, 5.784, 5.831], "charge_-3": {"direction": ["[1 1 0]", null, "[1 0 0]"], "change_in_formation_energy_meV": [-60, 0, -90], "mean_distance_from_O_to_its_2_nearest_Si_Å": [1.617, 1.619, 1.619], "mean_distance_from_an_empty_site_of_Si_to_its_neighbours_Å": [1.896, 1.902, 1.916]}}}, "run_times": ["HSE06 relaxation and search for lower states of the perfect supercell, in the DFT code (168 atoms): 25 s on one H200.", "HSE06 relaxation and search for lower states, in the DFT code (167 atoms): 27 s on one H200.", "HSE06 relaxations and searches for lower states under strain of the perfect supercell, in the DFT code, 3 runs (168 atoms): 36 to 72 s each on one H200.", "HSE06 relaxations and searches for lower states under strain of the perfect supercell, in the DFT code (168 atoms): 38 s on one H100.", "HSE06 relaxations and searches for lower states under strain, in the DFT code (167 atoms): 155 s on one H200.", "DD-r²SCAN relaxation and search for lower states of the perfect supercell, in the DFT code (168 atoms): 33 s on one H100.", "DD-r²SCAN relaxation and search for lower states, in the DFT code (167 atoms): 36 s on one H200.", "r²SCAN relaxation and search for lower states of the perfect supercell, in the DFT code (168 atoms): 95 s on 8 vCPUs (AMD EPYC).", "r²SCAN relaxation and search for lower states, in the DFT code (167 atoms): 111 s on 8 vCPUs (AMD EPYC)."]}